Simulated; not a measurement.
{"material": "I-43d Sc₄C₃(100) on P-1 HfZrO₄(001) [baddeleyite (001)]", "family": "junctions of semiconductors and insulators", "design": {"substrate": "HfZrO4", "film": "Sc4C3", "fit": 1}, "method": "One abrupt interface between two stoichiometric slabs in vacuum, at 0 K, with the film strained to the substrate. Indices are on the axes of each space group's standard setting. Each crystal was relaxed beforehand in r²SCAN+rVV10 in VASP. The learned potential PET-MAD ranked its faces and endings, and with D3 chose the arrangement, and but for magnetic metals and some other magnets set the film's thinning and inner displacements and each slab's far face, which DFT holds as they are. r²SCAN+rVV10 in our DFT code (PAW, 480 eV, dipole correction) relaxed up to 6 Å on each side of the interface, and the same atoms of each slab alone, for up to three pairs of endings. The values are those of the pair with the highest work of separation less the cost of its two cuts, which is the potential's less what the bare slabs gain in DFT. That pair's bare film is then compared, by its shape, with a table, made once beforehand, of the substrates that this library's calculations relaxed for the same cut of its face. Here the most like of them lies clearly above the lowest in a cell that tiles this one, of those with no more paired anions. So the film is also started from that lowest slab, strained to fit, and relaxed and run in the same way as the search's. It ends 0.25 J/m² lower, so the work of separation, the film's bare levels and the dipole are that film's. The field that carries the film's band edges to the interface in the joined cell is still fitted with the search's own film. Band edges are those of the unstrained bulk crystals in HSE06, plus any spin–orbit shift, lined up by the atoms' potentials in each slab's middle, and followed to the interface along any field there. The spin–orbit shifts of HfZrO₄ are from r²SCAN in VASP. For HfZrO₄, VASP's first run ended with a residual of over 0.02 in its density, so the shifts are a second's, which left the kinetic energy's density unmixed.", "check_against_measurements": {"summary": "The valence offsets were compared with published measurements on 103 pairs, whatever face was measured, and the conduction offsets on 40, many of them derived from measured gaps. They were 0.91 and 0.93 eV off (root mean square). Half of the valence offsets were within 0.38 eV, but 19 missed by over 1 eV, and the worst by 3.9 eV. Sorted afterwards, those with a face that is said to be made neutral by a partly filled plane, or with a warning of a field, did no better than predicting no change, and those with a gap of over 6 eV were about 1.2 eV off. The work and the dipole are unchecked. About a fifth of the library was added after this comparison: most of its magnets, ordered alloys and semimetals, every crystal of over 24 atoms, and those with Pr, Nd or a noble gas.", "properties": {"valence offset": {"bar": "missed, with a mean error in a change of 0.92 eV, against a bar of 0.35 and 1.76 for predicting no change", "least_change_taken_as_resolved": "0.95 eV"}, "conduction offset": {"bar": "missed, with a mean error in a change of 0.70 eV, against a bar of 0.35 and 1.42 for predicting no change", "least_change_taken_as_resolved": "0.95 eV"}}}, "warnings": ["HfZrO₄ is a small ordered cell, which stands for a crystal whose mixed atoms are usually disordered. Its gap and band edges may differ from a random one's by a few tenths of an eV.", "Nothing tests how far the two crystals would react in time, or whether this interface could be grown. Other faces, endings or oxygen contents can give very different values."], "caution": "Some of these results are doubtful; see the notes after them.", "substrate": {"formula": "HfZrO4", "space_group": "P-1", "lattice_lengths_A": [5.118, 5.194, 5.295], "face": "(001)", "cells_in_the_ending": 1, "outer_planes_before_relaxing": "O, ZrO at 0.8 Å, HfO at 1.6 Å, O₂ at 2.5 Å (the cut goes through a plane of O₂, and leaves it partly filled, with O)", "on_the_relaxed_bare_face": "each element's outermost atom lies at a depth of 0.0 Å for O, 0.9 Å for Zr and 1.2 Å for Hf", "hse06_gap_eV": 5.37, "r2scan_rvv10_gap_without_spin_orbit_coupling_eV": 4.29, "spin_orbit_coupling_included": true, "bare_ionisation_energy_eV": 8.3, "bare_electron_affinity_eV": 2.93}, "film": {"formula": "Sc4C3", "space_group": "I-43d", "lattice_lengths_A": [7.194, 7.194, 7.194], "face": "(100)", "cells_in_the_ending": 1, "outer_planes_before_relaxing": "C, Sc₂ at 0.4 Å, C at 0.9 Å, Sc₂ at 1.4 Å (the cut goes through a plane of C₂, and leaves it partly filled, with C)", "on_the_relaxed_bare_face": "each element's outermost atom lies at a depth of 0.0 Å for Sc and 0.9 Å for C", "note": "The lattice lengths are the unstrained crystal's, and the bare levels the strained film's.", "hse06_gap_eV": 0.97, "r2scan_rvv10_gap_without_spin_orbit_coupling_eV": 0.53, "spin_orbit_coupling_included": false, "bare_ionisation_energy_eV": 3.23, "bare_electron_affinity_eV": 2.26}, "fit": "1 cell of Sc₄C₃(100) on 2 of HfZrO₄(001), with [001] along [1-10], in 53.2 Å² and 187 atoms; the film is strained by +2.1% and +0.6% in the plane and −0.5% along its normal", "values": {"valence_offset_eV": 3.67, "conduction_offset_eV": -0.73, "work_of_separation_J_per_m2": null, "shortest_distance_across_A": 1.99, "interface_dipole_eV": -1.4, "alignment": "straddling (type I), with the lower conduction edge in Sc₄C₃ and the higher valence edge in Sc₄C₃"}, "standard_errors": {}, "definitions": {"valence_offset_eV": "The film's valence edge less the substrate's.", "conduction_offset_eV": "The film's conduction edge less the substrate's.", "work_of_separation_J_per_m2": "The energy to part the interface into two relaxed slabs, with the film still strained.", "shortest_distance_across_A": "The shortest distance between an atom of the substrate and one of the film.", "interface_dipole_eV": "How far joining raises the film's levels against the substrate's, from where a common vacuum level puts them."}, "search": ["HfZrO₄ ends, before relaxing and in one cell of its face, in O, ZrO at 0.8 Å, HfO at 1.6 Å, O₂ at 2.5 Å (the cut goes through a plane of O₂, and leaves it partly filled, with O)", "Sc₄C₃ ends, before relaxing and in one cell of its face, in C, Sc₂ at 0.4 Å, C at 0.9 Å, Sc₂ at 1.4 Å (the cut goes through a plane of C₂, and leaves it partly filled, with C)", "HfZrO₄'s indices are on its ordered cell's axes, and its (001) is the (001) face of its parent baddeleyite"], "other_endings": ["with HfZrO₄ ending in O, HfO at 0.8 Å, ZrO at 1.5 Å, O₂ at 2.5 Å (the cut goes through a plane of O₂, and leaves it partly filled, with O), the search's own cells rank 0.37 J/m² behind in the same DFT, and that pair was taken no further"], "bonding": "shortest distance across 1.99 Å (Sc–O, the film's atom first); contacts within 1.17 times their covalent radii and 0.7 Å of both atoms' shortest: Sc–O 16.9 per nm² at 1.99–2.33 Å, C–Zr 5.6 per nm² at 2.21–2.46 Å, C–Hf 1.9 per nm² at 2.29 Å", "structure": {"cell_A": [[-5.106, 5.194, 0.0], [-5.131, -5.194, 0.0], [0.0, 0.0, 57.6]], "symbols": "O O Zr Hf O O O O Hf Zr O O O O Zr Hf O O O O Hf Zr O O O O Zr Hf O O O O Hf Zr O O O O Zr Hf O O O O Hf Zr O O O O Zr Hf O O O O Hf Zr O O O O Zr Hf O O O O Hf Zr O O O O Zr Hf O O O O Hf Zr O O O O Zr Hf O O O O Hf Zr O O C Sc Sc C Sc Sc C C Sc Sc C Sc Sc C C Sc Sc C Sc Sc C C Sc Sc C Sc Sc C C Sc Sc C Sc Sc C C Sc Sc C Sc Sc C C Sc Sc C Sc Sc C C Sc Sc C Sc Sc C C Sc Sc C Sc Sc C C Sc Sc C Sc Sc C C Sc Sc C Sc Sc C C Sc Sc C Sc Sc C C Sc Sc C Sc Sc C", "substrate_atoms": 96, "positions_from_the_learned_potential_A": [[-7.44, -1.47, 6.71], [-5.14, -4.12, 7.05], [-8.68, -0.18, 7.61], [-6.31, -2.71, 7.89], [-4.76, 3.68, 8.37], [-2.76, 1.36, 8.78], [-7.5, -1.19, 9.28], [-5.56, -3.47, 9.82], [-3.85, 2.86, 10.19], [-1.61, 0.26, 10.57], [-5.05, 4.31, 10.94], [-3.2, 1.36, 11.53], [-7.86, -1.33, 11.84], [-0.9, 0.89, 12.53], [-9.41, -0.19, 12.81], [-7.2, -2.78, 13.23], [-5.47, -1.71, 13.51], [-3.63, 1.3, 14.21], [-8.27, -1.25, 14.43], [-6.44, -3.44, 15.13], [-4.7, 2.83, 15.41], [-2.49, 0.24, 15.84], [-5.88, -0.85, 16.11], [-4.07, 1.37, 16.83], [-8.69, -1.33, 17.04], [-1.76, 0.88, 17.75], [-5.15, -0.21, 18.03], [-2.93, 2.4, 18.46], [-6.34, -1.72, 18.73], [-4.5, 1.28, 19.44], [-4.0, 3.93, 19.65], [-2.18, 1.75, 20.36], [-5.58, -2.38, 20.63], [-3.36, 0.23, 21.06], [-6.75, -0.86, 21.34], [-4.92, 1.32, 22.03], [-4.45, 3.82, 22.29], [-2.61, 0.87, 22.99], [-6.01, -0.19, 23.26], [-3.81, 2.34, 23.66], [-7.26, -1.69, 23.95], [-5.36, -3.95, 24.65], [-4.8, 3.88, 24.9], [-2.97, 1.7, 25.66], [-6.5, -2.22, 25.79], [-3.66, 0.6, 27.15], [-7.62, -0.98, 26.96], [-5.57, -3.34, 27.11], [-2.32, -1.47, 6.71], [-5.13, 1.07, 7.05], [-3.56, -0.18, 7.61], [-6.3, 2.48, 7.89], [-4.77, -1.52, 8.37], [-7.87, 1.36, 8.78], [-2.38, -1.19, 9.28], [-5.55, 1.72, 9.82], [-3.86, -2.34, 10.19], [-6.73, 0.26, 10.57], [-5.06, -0.89, 10.94], [-8.32, 1.36, 11.53], [-2.74, -1.33, 11.84], [-6.02, 0.89, 12.53], [-4.29, -0.19, 12.81], [-7.19, 2.41, 13.23], [-5.46, 3.48, 13.51], [-8.75, 1.3, 14.21], [-3.15, -1.25, 14.43], [-6.43, 1.76, 15.13], [-4.72, -2.37, 15.41], [-7.61, 0.24, 15.84], [-5.87, 4.34, 16.11], [-4.09, -3.83, 16.83], [-3.58, -1.33, 17.04], [-6.88, 0.88, 17.75], [-5.14, 4.99, 18.03], [-2.95, -2.79, 18.46], [-6.32, 3.47, 18.73], [-4.51, -3.91, 19.44], [-4.01, -1.26, 19.65], [-7.29, 1.75, 20.36], [-5.57, 2.82, 20.63], [-8.47, 0.23, 21.06], [-1.63, -0.86, 21.34], [-4.96, -3.86, 22.06], [-4.45, -1.37, 22.29], [-7.76, 0.9, 23.03], [-0.91, -0.24, 23.27], [-3.9, -2.78, 23.68], [-2.17, -1.73, 24.03], [-5.36, 1.3, 24.56], [-4.9, -1.29, 24.94], [-8.04, 1.47, 26.01], [-6.36, 2.62, 25.71], [-9.68, 0.14, 26.41], [-1.62, -0.71, 26.66], [-3.31, -2.48, 28.62], [-1.38, 1.03, 50.39], [-4.56, -3.58, 50.89], [-2.88, 2.8, 50.39], [-8.67, -0.2, 50.02], [-7.17, 1.39, 49.41], [-5.64, 4.13, 49.75], [-3.61, -2.16, 49.23], [-4.73, 1.93, 49.4], [-5.42, -0.91, 48.79], [-2.82, 0.56, 48.79], [-6.78, -2.54, 48.08], [-4.99, -3.82, 47.89], [-8.41, -1.14, 47.73], [-7.09, 0.64, 47.37], [-0.86, -0.67, 47.54], [-5.23, 1.88, 47.14], [-2.79, -1.84, 47.07], [-4.03, -0.0, 46.68], [-2.29, 1.41, 46.01], [-5.86, -1.21, 45.98], [-3.54, 3.23, 45.61], [-4.74, -3.18, 45.69], [-5.37, 4.47, 45.32], [-7.93, 0.89, 45.32], [-6.65, 2.68, 44.8], [-4.87, 1.39, 44.23], [-3.32, -1.23, 44.23], [-2.15, 0.68, 43.88], [-6.04, -0.52, 43.88], [-5.38, -3.32, 43.52], [-7.94, -1.71, 43.52], [-9.21, 0.08, 42.99], [-7.42, 1.37, 42.44], [-5.87, 3.99, 42.44], [-3.48, -1.91, 42.09], [-4.71, 2.07, 42.09], [-5.38, -0.72, 41.74], [-2.81, 0.89, 41.74], [-6.66, -2.52, 41.22], [-4.88, -3.8, 40.65], [-8.44, -1.23, 40.65], [-7.26, 0.68, 40.3], [-0.92, -0.52, 40.3], [-5.37, 1.87, 39.95], [-2.83, -1.71, 39.95], [-4.09, 0.08, 39.41], [-2.31, 1.37, 38.86], [-5.89, -1.2, 38.86], [-3.47, 3.28, 38.51], [-4.72, -3.12, 38.52], [-5.37, 4.47, 38.16], [-7.93, 0.89, 38.16], [-6.65, 2.68, 37.65], [-4.87, 1.39, 37.07], [-3.32, -1.23, 37.07], [-2.15, 0.68, 36.72], [-6.04, -0.52, 36.72], [-5.38, -3.32, 36.37], [-7.94, -1.71, 36.37], [-9.21, 0.08, 35.84], [-7.42, 1.37, 35.28], [-5.87, 3.99, 35.28], [-3.48, -1.91, 34.94], [-4.71, 2.07, 34.94], [-5.38, -0.72, 34.58], [-2.81, 0.89, 34.58], [-6.66, -2.52, 34.07], [-4.88, -3.8, 33.5], [-8.44, -1.23, 33.5], [-7.31, 0.68, 33.14], [-0.94, -0.47, 33.22], [-5.38, 1.83, 32.8], [-2.76, -1.71, 32.82], [-4.13, 0.03, 32.18], [-2.36, 1.29, 31.57], [-6.05, -1.28, 31.71], [-3.41, 3.24, 31.38], [-4.84, -3.18, 31.32], [-5.22, 4.47, 31.12], [-7.94, 0.97, 30.98], [-6.63, 2.8, 30.78], [-4.99, 1.41, 29.93], [-3.64, -1.22, 30.1], [-2.74, 0.8, 29.19], [-6.19, -0.48, 29.63], [-5.3, -3.44, 29.07], [-8.03, -1.78, 29.04], [-9.56, -0.19, 28.82], [-7.27, 0.86, 28.0], [-6.36, 3.83, 28.52], [-5.36, 1.94, 27.66]], "relaxed_positions_A": [[-7.44, -1.47, 6.71], [-5.14, -4.12, 7.05], [-8.68, -0.18, 7.61], [-6.31, -2.71, 7.89], [-4.76, 3.68, 8.37], [-2.76, 1.36, 8.78], [-7.5, -1.19, 9.28], [-5.56, -3.47, 9.82], [-3.85, 2.86, 10.19], [-1.61, 0.26, 10.57], [-5.05, 4.31, 10.94], [-3.2, 1.36, 11.53], [-7.86, -1.33, 11.84], [-0.9, 0.89, 12.53], [-9.41, -0.19, 12.81], [-7.2, -2.78, 13.23], [-5.47, -1.71, 13.51], [-3.63, 1.3, 14.21], [-8.27, -1.25, 14.43], [-6.44, -3.44, 15.13], [-4.7, 2.83, 15.41], [-2.49, 0.24, 15.84], [-5.88, -0.85, 16.11], [-4.07, 1.37, 16.83], [-8.69, -1.33, 17.04], [-1.76, 0.88, 17.75], [-5.15, -0.21, 18.03], [-2.93, 2.4, 18.46], [-6.34, -1.72, 18.73], [-4.5, 1.28, 19.44], [-4.0, 3.93, 19.65], [-2.18, 1.75, 20.36], [-5.58, -2.38, 20.63], [-3.36, 0.23, 21.06], [-6.75, -0.86, 21.34], [-4.92, 1.33, 22.02], [-4.44, 3.82, 22.27], [-2.6, 0.87, 22.97], [-6.0, -0.19, 23.26], [-3.79, 2.35, 23.66], [-7.25, -1.68, 23.93], [-5.37, -3.96, 24.63], [-4.79, 3.87, 24.89], [-2.97, 1.71, 25.63], [-6.52, -2.2, 25.8], [-3.69, 0.6, 27.13], [-7.64, -0.96, 26.95], [-5.56, -3.32, 27.1], [-2.32, -1.47, 6.71], [-5.13, 1.07, 7.05], [-3.56, -0.18, 7.61], [-6.3, 2.48, 7.89], [-4.77, -1.52, 8.37], [-7.87, 1.36, 8.78], [-2.38, -1.19, 9.28], [-5.55, 1.72, 9.82], [-3.86, -2.34, 10.19], [-6.73, 0.26, 10.57], [-5.06, -0.89, 10.94], [-8.32, 1.36, 11.53], [-2.74, -1.33, 11.84], [-6.02, 0.89, 12.53], [-4.29, -0.19, 12.81], [-7.19, 2.41, 13.23], [-5.46, 3.48, 13.51], [-8.75, 1.3, 14.21], [-3.15, -1.25, 14.43], [-6.43, 1.76, 15.13], [-4.72, -2.37, 15.41], [-7.61, 0.24, 15.84], [-5.87, 4.34, 16.11], [-4.09, -3.83, 16.83], [-3.58, -1.33, 17.04], [-6.88, 0.88, 17.75], [-5.14, 4.99, 18.03], [-2.95, -2.79, 18.46], [-6.32, 3.47, 18.73], [-4.51, -3.91, 19.44], [-4.01, -1.26, 19.65], [-7.29, 1.75, 20.36], [-5.57, 2.82, 20.63], [-8.47, 0.23, 21.06], [-1.63, -0.86, 21.34], [-4.96, -3.85, 22.05], [-4.44, -1.37, 22.28], [-7.76, 0.9, 23.01], [-0.91, -0.25, 23.27], [-3.89, -2.79, 23.7], [-2.17, -1.73, 24.01], [-5.36, 1.31, 24.54], [-4.9, -1.28, 24.94], [-8.06, 1.5, 25.94], [-6.36, 2.62, 25.71], [-9.68, 0.15, 26.38], [-1.58, -0.72, 26.64], [-3.31, -2.52, 28.61], [-1.38, 1.05, 50.41], [-4.56, -3.56, 50.9], [-2.89, 2.83, 50.41], [-8.67, -0.17, 50.04], [-7.18, 1.42, 49.43], [-5.64, 4.15, 49.77], [-3.62, -2.13, 49.24], [-4.73, 1.95, 49.42], [-5.43, -0.89, 48.81], [-2.82, 0.58, 48.81], [-6.78, -2.51, 48.09], [-4.99, -3.8, 47.91], [-8.42, -1.12, 47.75], [-7.1, 0.66, 47.38], [-0.87, -0.65, 47.55], [-5.23, 1.91, 47.16], [-2.79, -1.82, 47.08], [-4.04, 0.02, 46.7], [-2.29, 1.43, 46.03], [-5.86, -1.19, 46.0], [-3.54, 3.25, 45.62], [-4.74, -3.16, 45.71], [-5.37, 4.49, 45.33], [-7.94, 0.91, 45.33], [-6.66, 2.7, 44.82], [-4.87, 1.42, 44.25], [-3.33, -1.2, 44.24], [-2.15, 0.7, 43.9], [-6.05, -0.5, 43.9], [-5.38, -3.3, 43.54], [-7.95, -1.69, 43.54], [-9.22, 0.11, 43.01], [-7.43, 1.39, 42.45], [-5.88, 4.02, 42.45], [-3.49, -1.89, 42.11], [-4.72, 2.1, 42.11], [-5.39, -0.7, 41.76], [-2.82, 0.91, 41.76], [-6.67, -2.49, 41.24], [-4.89, -3.78, 40.67], [-8.45, -1.2, 40.67], [-7.27, 0.7, 40.32], [-0.93, -0.5, 40.32], [-5.37, 1.9, 39.96], [-2.83, -1.69, 39.96], [-4.1, 0.11, 39.43], [-2.31, 1.39, 38.88], [-5.89, -1.18, 38.88], [-3.48, 3.31, 38.53], [-4.73, -3.1, 38.53], [-5.37, 4.49, 38.18], [-7.94, 0.91, 38.18], [-6.66, 2.7, 37.66], [-4.87, 1.42, 37.09], [-3.33, -1.2, 37.09], [-2.15, 0.7, 36.74], [-6.05, -0.5, 36.74], [-5.38, -3.3, 36.39], [-7.95, -1.69, 36.39], [-9.22, 0.11, 35.85], [-7.43, 1.39, 35.3], [-5.88, 4.02, 35.3], [-3.49, -1.89, 34.95], [-4.72, 2.1, 34.95], [-5.39, -0.7, 34.6], [-2.82, 0.91, 34.6], [-6.67, -2.49, 34.08], [-4.89, -3.78, 33.51], [-8.45, -1.2, 33.51], [-7.31, 0.71, 33.14], [-0.93, -0.45, 33.22], [-5.37, 1.86, 32.81], [-2.75, -1.68, 32.83], [-4.13, 0.04, 32.2], [-2.36, 1.3, 31.58], [-6.06, -1.24, 31.74], [-3.46, 3.21, 31.38], [-4.88, -3.16, 31.31], [-5.22, 4.49, 31.12], [-7.93, 1.02, 30.98], [-6.65, 2.86, 30.78], [-5.0, 1.42, 29.94], [-3.65, -1.22, 30.13], [-2.79, 0.76, 29.17], [-6.31, -0.39, 29.69], [-5.27, -3.44, 29.06], [-8.06, -1.75, 29.08], [-9.6, -0.19, 28.82], [-7.28, 0.85, 28.02], [-6.4, 3.84, 28.53], [-5.38, 1.93, 27.65]], "largest_force_eV_per_A": 0.02}, "notes_on_the_results": {"warnings": ["HfZrO₄'s bare levels, and so the dipole, are those of its partly filled plane, and may be far from a real surface's. So may the line-up, where the crystals hardly bond.", "The slab of Sc₄C₃ carries a field, by which its levels are put 0.17 eV lower at the interface than in its middle. The values are less sure for that.", "Alone, the slab of Sc₄C₃ has states deep in its gap, as a face that isn't fully reconstructed does. Its bare levels, the dipole and the work may therefore be far from a real surface's, and so may the line-up where the crystals hardly bond.", "The joined cell has rearranged, moving an atom of O in HfZrO₄ by 3.2 Å, and another search could end elsewhere.", "The crystals have begun to react or mix, and the values include that. These atoms have lost at least half of their shortest bonds to their own crystal, and are bonded to the other: 1 Zr of HfZrO₄ (from O to C) and 1 O of HfZrO₄ (from Zr to Sc).", "Alone, the slab of Sc₄C₃ has rearranged, moving an atom of C by 2.2 Å. Its bare levels are that slab's, and the work is measured against it.", "The joined cell is the search's own, and wasn't started again from the lower bare film, so it may not be the lowest. A lower one would have a higher work, and could have another line-up and dipole.", "The comparison with measurements had each search's own bare slabs and joined cell, so it doesn't test a work that is found this way."], "why_null": "Values of work_of_separation_J_per_m2 that aren't known to be sound are left out."}, "run_times": ["structure search with the learned potential PET-MAD and D3 (187 atoms): 767 s on 16 vCPUs (AMD EPYC).", "r²SCAN+rVV10 potentials and edges of a bulk crystal in our DFT code, 2 runs (12 to 14 atoms): 6 to 11 s each on 16 vCPUs (AMD EPYC, Intel Xeon).", "HSE06 band edges of a bulk crystal in our DFT code, 2 runs (12 to 14 atoms): 9 to 14 s each on 16 vCPUs (AMD EPYC).", "r²SCAN+rVV10 relaxation of a slab in our DFT code, 5 runs (91 to 187 atoms): 48 to 632 s each on 16 vCPUs (AMD EPYC, Intel Xeon).", "r²SCAN+rVV10 single point of a slab in our DFT code, 5 runs (91 to 187 atoms): 62 to 422 s each on 16 vCPUs (AMD EPYC, Intel Xeon).", "r²SCAN+rVV10 relaxation of the film that starts from the table's slab in our DFT code (91 atoms): 757 s on 16 vCPUs (Intel Xeon).", "r²SCAN+rVV10 single point of the film that starts from the table's slab in our DFT code (91 atoms): 401 s on 16 vCPUs (Intel Xeon).", "HSE06 band edges of HfZrO₄, at listed points and over the zone, in our DFT code (12 atoms): 13 s on 16 vCPUs (AMD EPYC).", "HSE06 band edges of Sc₄C₃, at listed points and over the zone, in our DFT code (14 atoms): 19 s on 16 vCPUs (Intel Xeon)."]}